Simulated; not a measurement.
{"material": "Pnma Ca₃AsN(100) on I-42d MgGeP₂(110)", "family": "junctions of semiconductors and insulators", "design": {"substrate": "MgGeP2", "film": "Ca3AsN", "fit": 1}, "method": "One abrupt interface between two stoichiometric slabs in vacuum, at 0 K, with the film strained to the substrate. Indices are on the axes of each space group's standard setting. Each crystal was relaxed beforehand in r²SCAN+rVV10 in VASP. The learned potential PET-MAD ranked its faces and endings, and with D3 chose the arrangement, and but for magnetic metals and some other magnets set the film's thinning and inner displacements and each slab's far face, which DFT holds as they are. r²SCAN+rVV10 in our DFT code (PAW, 480 eV, dipole correction) relaxed up to 6 Å on each side of the interface, and the same atoms of each slab alone, for up to three pairs of endings. The values are those of the pair with the highest work of separation less the cost of its two cuts, which is the potential's less what the bare slabs gain in DFT. Band edges are those of the unstrained bulk crystals in HSE06, plus any spin–orbit shift from r²SCAN in VASP, lined up by the atoms' potentials in each slab's middle, and followed to the interface along any field there.", "check_against_measurements": {"summary": "The valence offsets were compared with published measurements on 103 pairs, whatever face was measured, and the conduction offsets on 40, many of them derived from measured gaps. They were 0.91 and 0.93 eV off (root mean square). Half of the valence offsets were within 0.38 eV, but 19 missed by over 1 eV, and the worst by 3.9 eV. Sorted afterwards, those with a face that is said to be made neutral by a partly filled plane, or with a warning of a field, did no better than predicting no change, and those with a gap of over 6 eV were about 1.2 eV off. The work and the dipole are unchecked. About a fifth of the library was added after this comparison: most of its magnets, ordered alloys and semimetals, every crystal of over 24 atoms, and those with Pr, Nd or a noble gas.", "properties": {"valence offset": {"bar": "missed, with a mean error in a change of 0.92 eV, against a bar of 0.35 and 1.76 for predicting no change", "least_change_taken_as_resolved": "0.95 eV"}, "conduction offset": {"bar": "missed, with a mean error in a change of 0.70 eV, against a bar of 0.35 and 1.42 for predicting no change", "least_change_taken_as_resolved": "0.95 eV"}}}, "known_limit": "Our DFT code often warns that a k-mesh, which is shifted off Γ, lacks the crystal's symmetry. For 107 bulk crystals with that warning, the HSE06 gaps were within 0.1 eV of VASP's. Its effect on the slabs is untested.", "warnings": ["Nothing tests how far the two crystals would react in time, or whether this interface could be grown. Other faces, endings or oxygen contents can give very different values."], "caution": "Some of these results are doubtful; see the notes after them.", "substrate": {"formula": "MgGeP2", "space_group": "I-42d", "lattice_lengths_A": [5.746, 5.746, 10.588], "face": "(110)", "cells_in_the_ending": 1, "outer_planes_before_relaxing": "MgGeP₂, MgGeP₂ at 2.2 Å", "on_the_relaxed_bare_face": "each element's outermost atom lies at a depth of 0.0 Å for P, 0.7 Å for Mg and 0.8 Å for Ge", "hse06_gap_eV": 2.09, "r2scan_rvv10_gap_without_spin_orbit_coupling_eV": 1.67, "spin_orbit_coupling_included": true, "bare_ionisation_energy_eV": 5.79, "bare_electron_affinity_eV": 3.71}, "film": {"formula": "Ca3AsN", "space_group": "Pnma", "lattice_lengths_A": [6.69, 9.496, 6.699], "face": "(100)", "cells_in_the_ending": 1, "outer_planes_before_relaxing": "Ca, Ca at 0.4 Å, Ca₂As₂N₂ at 1.9 Å (the cut goes through a plane of Ca₂, and leaves it partly filled, with Ca)", "on_the_relaxed_bare_face": "each element's outermost atom lies at a depth of 0.0 Å for Ca, 1.1 Å for N and 1.3 Å for As", "note": "The lattice lengths are the unstrained crystal's, and the bare levels the strained film's.", "hse06_gap_eV": 1.63, "r2scan_rvv10_gap_without_spin_orbit_coupling_eV": 1.2, "spin_orbit_coupling_included": true, "bare_ionisation_energy_eV": 2.34, "bare_electron_affinity_eV": 0.71}, "fit": "2 cells of Ca₃AsN(100) on 3 of MgGeP₂(110), with [001] along [1-11], in 129.1 Å² and 248 atoms; the film is strained by +4.9% and −3.3% in the plane and −0.2% along its normal", "values": {"valence_offset_eV": 0.59, "conduction_offset_eV": 0.14, "work_of_separation_J_per_m2": 1.47, "shortest_distance_across_A": 1.85, "interface_dipole_eV": -2.86, "alignment": "between types I and II, as the two conduction edges are nearly level"}, "standard_errors": {}, "definitions": {"valence_offset_eV": "The film's valence edge less the substrate's.", "conduction_offset_eV": "The film's conduction edge less the substrate's.", "work_of_separation_J_per_m2": "The energy to part the interface into two relaxed slabs, with the film still strained.", "shortest_distance_across_A": "The shortest distance between an atom of the substrate and one of the film.", "interface_dipole_eV": "How far joining raises the film's levels against the substrate's, from where a common vacuum level puts them."}, "search": ["the learned potential PET-MAD, with D3's dispersion, relaxed 32 placings of 2 pairs of endings, and has a work of separation of 1.51 J/m² for this one", "MgGeP₂ ends, before relaxing and in one cell of its face, in MgGeP₂, MgGeP₂ at 2.2 Å", "Ca₃AsN ends, before relaxing and in one cell of its face, in Ca, Ca at 0.4 Å, Ca₂As₂N₂ at 1.9 Å (the cut goes through a plane of Ca₂, and leaves it partly filled, with Ca)"], "other_endings": ["in the same DFT with Ca₃AsN ending in Ca₂, Ca₂As₂N₂ at 1.5 Å, Ca₂ at 2.9 Å, which ranks 0.16 J/m² behind: valence offset +0.78 eV, conduction offset +0.33 eV, dipole −2.72 eV and work of separation 1.22 J/m², with a bare ionisation energy of 2.29 eV for Ca₃AsN and N–Ge nearest across (its joined cell's furthest atom, of Ge, moved 2.26 Å; less sure, for states deep in a bare slab's gap, a rearranged joined cell and the start of a reaction or of mixing)"], "bonding": "shortest distance across 1.85 Å (N–Ge, the film's atom first); contacts within 1.17 times their covalent radii and 0.7 Å of both atoms' shortest: N–Ge 0.8 per nm² at 1.85 Å, N–Mg 0.8 per nm² at 2.04 Å, As–P 0.8 per nm² at 2.32 Å, As–Ge 0.8 per nm² at 2.64 Å, As–Mg 0.8 per nm² at 2.81 Å, Ca–P 10.8 per nm² at 2.84–3.19 Å, Ca–Mg 4.6 per nm² at 3.25–3.67 Å, Ca–Ge 1.5 per nm² at 3.27–3.36 Å", "structure": {"cell_A": [[6.673, 0.0, 0.0], [1.495, 19.338, 0.0], [0.0, 0.0, 53.76]], "symbols": "P Mg Ge P P Mg Ge P P Mg Ge P P Mg Ge P P Mg Ge P P Mg Ge P P Mg Ge P P Mg Ge P P Mg Ge P P Mg Ge P P Mg Ge P P Mg Ge P P Mg Ge P P Mg Ge P P Mg Ge P P Mg Ge P P Mg Ge P P Mg Ge P P Mg Ge P P Mg Ge P P Mg Ge P P Mg Ge P P Mg Ge P P Mg Ge P P Mg Ge P P Mg Ge P P Mg Ge P Ca Ca As Ca N N Ca As Ca Ca Ca Ca As Ca N N Ca As Ca Ca Ca Ca As Ca N N Ca As Ca Ca Ca Ca As Ca N N Ca As Ca Ca Ca Ca As Ca N N Ca As Ca Ca Ca Ca As Ca N N Ca As Ca Ca Ca Ca As Ca N N Ca As Ca Ca Ca Ca As Ca N N Ca As Ca Ca Ca Ca As Ca N N Ca As Ca Ca Ca Ca As Ca N N Ca As Ca Ca Ca Ca As Ca N N Ca As Ca Ca Ca Ca As Ca N N Ca As Ca Ca Ca Ca As Ca N N Ca As Ca Ca Ca Ca As Ca N N Ca As Ca Ca", "substrate_atoms": 108, "positions_from_the_learned_potential_A": [[4.84, 3.84, 6.71], [5.19, 6.23, 7.39], [2.94, 3.09, 7.52], [2.57, 0.84, 7.09], [1.49, 4.1, 8.97], [5.8, 3.23, 9.02], [1.64, 6.43, 9.1], [5.57, 0.72, 9.29], [2.24, 0.7, 11.03], [2.47, 3.22, 11.17], [4.97, 6.44, 11.18], [4.86, 4.12, 11.26], [5.7, 0.9, 13.08], [1.61, 6.45, 13.2], [5.81, 3.22, 13.2], [1.35, 3.93, 13.32], [4.69, 3.93, 15.11], [4.95, 6.45, 15.23], [2.47, 3.22, 15.23], [2.36, 0.9, 15.35], [1.5, 4.13, 17.14], [5.81, 3.22, 17.26], [1.61, 6.45, 17.26], [5.55, 0.71, 17.38], [2.14, 0.8, 19.11], [2.22, 3.33, 19.48], [4.96, 6.45, 19.27], [4.65, 4.12, 19.32], [5.66, 0.76, 21.26], [1.8, 6.42, 21.4], [5.54, 3.08, 21.2], [0.97, 3.93, 21.82], [4.21, 3.98, 22.93], [8.1, 19.08, 23.52], [2.54, 2.72, 23.78], [2.31, 0.56, 23.3], [3.11, 10.29, 6.71], [3.46, 12.67, 7.39], [1.22, 9.53, 7.52], [0.84, 7.29, 7.09], [6.44, 10.55, 8.97], [4.07, 9.67, 9.02], [6.59, 12.88, 9.1], [3.84, 7.17, 9.29], [7.19, 7.14, 11.03], [7.41, 9.67, 11.17], [3.24, 12.89, 11.18], [3.13, 10.56, 11.26], [3.97, 7.35, 13.08], [6.56, 12.89, 13.2], [4.08, 9.67, 13.2], [6.3, 10.38, 13.32], [2.96, 10.38, 15.11], [3.22, 12.89, 15.23], [0.75, 9.67, 15.23], [0.64, 7.35, 15.35], [6.45, 10.57, 17.14], [4.08, 9.67, 17.26], [6.56, 12.89, 17.26], [3.82, 7.15, 17.38], [7.2, 7.11, 19.25], [7.34, 9.68, 19.38], [3.23, 12.87, 19.31], [3.07, 10.56, 19.4], [4.08, 7.43, 21.23], [6.83, 13.06, 20.98], [4.1, 9.79, 21.31], [6.29, 10.6, 21.63], [2.96, 10.32, 23.26], [5.77, 5.88, 22.34], [7.4, 9.52, 23.42], [0.72, 7.25, 23.58], [1.39, 16.73, 6.71], [1.74, 19.12, 7.39], [6.16, 15.98, 7.52], [5.79, 13.74, 7.09], [4.71, 16.99, 8.97], [2.34, 16.12, 9.02], [4.86, 19.32, 9.1], [2.12, 13.61, 9.29], [5.46, 13.59, 11.03], [5.69, 16.11, 11.17], [1.52, 19.34, 11.18], [1.4, 17.01, 11.26], [2.25, 13.8, 13.08], [4.83, 19.34, 13.2], [2.36, 16.12, 13.2], [4.57, 16.82, 13.32], [7.91, 16.82, 15.11], [1.5, 19.34, 15.23], [5.69, 16.12, 15.23], [5.58, 13.8, 15.35], [4.72, 17.02, 17.14], [2.36, 16.12, 17.26], [4.83, 19.34, 17.26], [2.1, 13.6, 17.38], [5.41, 13.64, 19.07], [5.75, 16.16, 19.26], [8.16, 19.28, 19.3], [1.47, 16.95, 19.46], [2.61, 13.69, 21.39], [4.8, 19.32, 21.13], [2.59, 16.05, 21.33], [4.75, 16.83, 21.47], [1.44, 16.47, 23.31], [4.36, 12.19, 24.42], [6.32, 15.27, 22.37], [5.42, 14.46, 24.36], [5.3, 12.64, 47.05], [7.27, 7.85, 46.96], [6.31, 10.29, 45.62], [2.64, 5.43, 45.75], [2.49, 7.85, 45.81], [3.4, 12.68, 45.89], [2.79, 10.3, 45.88], [5.88, 5.44, 45.69], [4.59, 7.98, 44.49], [4.68, 12.49, 44.03], [1.27, 7.77, 43.84], [0.64, 3.09, 44.28], [2.92, 10.3, 42.58], [5.68, 5.42, 42.55], [6.02, 7.83, 42.48], [6.42, 12.67, 42.46], [6.45, 10.25, 42.46], [2.48, 5.35, 42.42], [4.19, 8.0, 41.03], [4.52, 12.47, 41.05], [0.82, 7.64, 40.62], [0.47, 3.16, 40.63], [6.21, 10.22, 39.25], [2.75, 5.41, 39.19], [2.71, 7.83, 39.16], [3.08, 12.67, 39.16], [2.66, 10.25, 39.13], [5.88, 5.45, 39.08], [4.6, 8.03, 37.71], [4.94, 12.5, 37.7], [1.23, 7.67, 37.29], [0.89, 3.19, 37.28], [2.92, 10.28, 35.91], [5.63, 5.42, 35.85], [6.05, 7.83, 35.82], [6.42, 12.67, 35.83], [6.46, 10.25, 35.79], [2.5, 5.38, 35.74], [4.19, 8.0, 34.35], [4.52, 12.47, 34.37], [0.82, 7.64, 33.94], [0.47, 3.16, 33.95], [6.21, 10.22, 32.57], [2.75, 5.41, 32.51], [2.71, 7.83, 32.48], [3.08, 12.67, 32.48], [2.66, 10.25, 32.46], [5.88, 5.45, 32.4], [4.6, 8.03, 31.03], [4.94, 12.5, 31.02], [1.23, 7.67, 30.62], [0.89, 3.19, 30.6], [2.97, 10.33, 29.25], [5.75, 5.42, 29.28], [6.07, 7.86, 29.14], [6.41, 12.64, 29.17], [6.33, 10.22, 29.11], [2.46, 5.29, 29.18], [4.04, 7.57, 27.87], [4.68, 12.86, 27.56], [0.68, 7.63, 26.99], [0.67, 3.23, 27.48], [6.33, 10.44, 25.64], [2.57, 5.59, 25.34], [2.86, 7.87, 26.02], [2.93, 12.65, 25.8], [2.75, 10.17, 26.17], [5.57, 5.36, 26.28], [4.52, 8.05, 24.45], [6.36, 3.16, 24.48], [4.55, 2.97, 47.05], [8.02, 17.52, 46.96], [5.57, 0.62, 45.62], [3.39, 15.1, 45.75], [3.23, 17.52, 45.81], [2.65, 3.01, 45.89], [2.04, 0.63, 45.88], [6.63, 15.11, 45.69], [5.33, 17.65, 44.49], [3.93, 2.82, 44.03], [2.02, 17.44, 43.84], [1.39, 12.76, 44.28], [2.17, 0.63, 42.58], [6.43, 15.09, 42.55], [6.76, 17.5, 42.48], [5.68, 3.0, 42.46], [5.71, 0.58, 42.46], [3.23, 15.02, 42.42], [4.93, 17.67, 41.03], [3.78, 2.8, 41.05], [1.56, 17.31, 40.62], [1.22, 12.83, 40.63], [5.47, 0.55, 39.25], [3.5, 15.08, 39.19], [3.46, 17.5, 39.16], [2.33, 3.0, 39.16], [1.92, 0.58, 39.13], [6.63, 15.12, 39.08], [5.35, 17.7, 37.71], [4.2, 2.83, 37.7], [1.98, 17.34, 37.29], [1.64, 12.86, 37.28], [2.17, 0.61, 35.91], [6.37, 15.09, 35.85], [6.79, 17.5, 35.82], [5.67, 3.0, 35.83], [5.72, 0.58, 35.79], [3.25, 15.05, 35.74], [4.93, 17.67, 34.35], [3.78, 2.8, 34.37], [1.56, 17.31, 33.94], [1.22, 12.83, 33.95], [5.47, 0.55, 32.57], [3.5, 15.08, 32.51], [3.46, 17.5, 32.48], [2.33, 3.0, 32.48], [1.92, 0.58, 32.46], [6.63, 15.12, 32.4], [5.35, 17.7, 31.03], [4.2, 2.83, 31.02], [1.98, 17.34, 30.62], [1.64, 12.86, 30.6], [2.23, 0.68, 29.24], [6.48, 15.1, 29.3], [6.81, 17.49, 29.17], [5.69, 3.0, 29.16], [5.61, 0.6, 29.08], [3.22, 15.0, 29.17], [4.81, 17.39, 27.83], [4.02, 3.13, 27.48], [1.43, 17.49, 27.1], [1.37, 12.75, 27.48], [5.51, 0.68, 25.95], [3.01, 15.22, 25.64], [3.51, 17.51, 26.02], [2.02, 3.16, 25.49], [2.07, 0.52, 26.07], [6.53, 15.08, 26.3], [5.11, 17.49, 24.37], [1.25, 12.77, 24.11]], "relaxed_positions_A": [[4.84, 3.84, 6.71], [5.19, 6.23, 7.39], [2.94, 3.09, 7.52], [2.57, 0.84, 7.09], [1.49, 4.1, 8.97], [5.8, 3.23, 9.02], [1.64, 6.43, 9.1], [5.57, 0.72, 9.29], [2.24, 0.7, 11.03], [2.47, 3.22, 11.17], [4.97, 6.44, 11.18], [4.86, 4.12, 11.26], [5.7, 0.9, 13.08], [1.61, 6.45, 13.2], [5.81, 3.22, 13.2], [1.35, 3.93, 13.32], [4.69, 3.93, 15.11], [4.95, 6.45, 15.23], [2.47, 3.22, 15.23], [2.36, 0.9, 15.35], [1.5, 4.13, 17.14], [5.81, 3.22, 17.26], [1.61, 6.45, 17.26], [5.55, 0.71, 17.38], [2.15, 0.79, 19.13], [2.17, 3.35, 19.49], [4.95, 6.41, 19.28], [4.59, 4.1, 19.29], [5.7, 0.78, 21.27], [1.72, 6.49, 21.3], [5.58, 3.12, 21.16], [0.96, 4.04, 21.68], [4.25, 3.86, 22.98], [8.11, 19.0, 23.53], [3.44, 2.33, 24.48], [2.25, 0.72, 23.4], [3.11, 10.29, 6.71], [3.46, 12.67, 7.39], [1.22, 9.53, 7.52], [0.84, 7.29, 7.09], [6.44, 10.55, 8.97], [4.07, 9.67, 9.02], [6.59, 12.88, 9.1], [3.84, 7.17, 9.29], [7.19, 7.14, 11.03], [7.41, 9.67, 11.17], [3.24, 12.89, 11.18], [3.13, 10.56, 11.26], [3.97, 7.35, 13.08], [6.56, 12.89, 13.2], [4.08, 9.67, 13.2], [6.3, 10.38, 13.32], [2.96, 10.38, 15.11], [3.22, 12.89, 15.23], [0.75, 9.67, 15.23], [0.64, 7.35, 15.35], [6.45, 10.57, 17.14], [4.08, 9.67, 17.26], [6.56, 12.89, 17.26], [3.82, 7.15, 17.38], [7.17, 7.17, 19.17], [7.35, 9.71, 19.38], [3.22, 12.85, 19.32], [3.1, 10.52, 19.42], [4.11, 7.33, 21.29], [6.8, 13.07, 21.0], [4.12, 9.71, 21.33], [6.3, 10.6, 21.63], [3.0, 10.37, 23.26], [5.82, 5.77, 22.59], [7.45, 9.54, 23.42], [0.82, 7.3, 23.54], [1.39, 16.73, 6.71], [1.74, 19.12, 7.39], [6.16, 15.98, 7.52], [5.79, 13.74, 7.09], [4.71, 16.99, 8.97], [2.34, 16.12, 9.02], [4.86, 19.32, 9.1], [2.12, 13.61, 9.29], [5.46, 13.59, 11.03], [5.69, 16.11, 11.17], [1.52, 19.34, 11.18], [1.4, 17.01, 11.26], [2.25, 13.8, 13.08], [4.83, 19.34, 13.2], [2.36, 16.12, 13.2], [4.57, 16.82, 13.32], [7.91, 16.82, 15.11], [1.5, 19.34, 15.23], [5.69, 16.12, 15.23], [5.58, 13.8, 15.35], [4.72, 17.02, 17.14], [2.36, 16.12, 17.26], [4.83, 19.34, 17.26], [2.1, 13.6, 17.38], [5.39, 13.63, 19.07], [5.74, 16.16, 19.27], [8.16, 19.28, 19.31], [1.46, 16.95, 19.44], [2.6, 13.68, 21.39], [4.78, 19.42, 21.24], [2.58, 16.04, 21.31], [4.72, 16.9, 21.44], [1.43, 16.42, 23.31], [4.39, 12.18, 24.5], [6.26, 15.31, 22.35], [5.38, 14.47, 24.33], [5.31, 12.63, 47.12], [7.28, 7.84, 47.03], [6.32, 10.28, 45.69], [2.65, 5.42, 45.82], [2.5, 7.84, 45.88], [3.4, 12.67, 45.96], [2.8, 10.29, 45.95], [5.89, 5.43, 45.76], [4.6, 7.97, 44.56], [4.69, 12.48, 44.1], [1.28, 7.76, 43.91], [0.65, 3.08, 44.35], [2.92, 10.29, 42.65], [5.69, 5.41, 42.62], [6.03, 7.82, 42.55], [6.43, 12.66, 42.53], [6.46, 10.24, 42.53], [2.49, 5.34, 42.49], [4.2, 7.99, 41.1], [4.53, 12.46, 41.12], [0.82, 7.63, 40.69], [0.48, 3.15, 40.7], [6.22, 10.21, 39.32], [2.76, 5.4, 39.26], [2.72, 7.82, 39.23], [3.09, 12.66, 39.23], [2.67, 10.24, 39.2], [5.89, 5.44, 39.15], [4.61, 8.02, 37.78], [4.95, 12.49, 37.77], [1.24, 7.66, 37.36], [0.9, 3.18, 37.35], [2.92, 10.27, 35.98], [5.64, 5.41, 35.92], [6.05, 7.82, 35.89], [6.43, 12.66, 35.9], [6.47, 10.24, 35.86], [2.51, 5.37, 35.81], [4.2, 7.99, 34.42], [4.53, 12.46, 34.44], [0.82, 7.63, 34.01], [0.48, 3.15, 34.02], [6.22, 10.21, 32.64], [2.76, 5.4, 32.59], [2.72, 7.82, 32.55], [3.09, 12.66, 32.56], [2.67, 10.24, 32.53], [5.89, 5.44, 32.47], [4.61, 8.02, 31.1], [4.95, 12.49, 31.09], [1.24, 7.66, 30.69], [0.9, 3.18, 30.67], [2.98, 10.32, 29.28], [5.79, 5.42, 29.35], [6.09, 7.84, 29.19], [6.4, 12.63, 29.22], [6.35, 10.2, 29.19], [2.5, 5.31, 29.26], [4.08, 7.53, 27.9], [4.6, 12.81, 27.69], [0.74, 7.58, 27.09], [0.69, 3.29, 27.51], [6.37, 10.46, 25.65], [2.62, 5.57, 25.3], [2.92, 7.85, 26.04], [2.92, 12.64, 25.84], [2.74, 10.14, 26.2], [5.72, 5.33, 26.18], [4.58, 8.09, 24.5], [6.92, 2.97, 24.23], [4.56, 2.96, 47.12], [8.03, 17.51, 47.03], [5.58, 0.61, 45.69], [3.4, 15.09, 45.82], [3.24, 17.51, 45.88], [2.66, 3.0, 45.96], [2.05, 0.62, 45.95], [6.64, 15.1, 45.76], [5.34, 17.64, 44.56], [3.94, 2.81, 44.1], [2.03, 17.43, 43.91], [1.4, 12.75, 44.35], [2.18, 0.62, 42.65], [6.44, 15.08, 42.62], [6.77, 17.49, 42.55], [5.69, 2.99, 42.53], [5.72, 0.57, 42.53], [3.24, 15.01, 42.49], [4.94, 17.66, 41.1], [3.78, 2.79, 41.12], [1.57, 17.3, 40.69], [1.23, 12.82, 40.7], [5.48, 0.54, 39.32], [3.51, 15.07, 39.26], [3.46, 17.49, 39.23], [2.34, 2.99, 39.23], [1.93, 0.57, 39.2], [6.63, 15.11, 39.15], [5.36, 17.69, 37.78], [4.2, 2.82, 37.77], [1.99, 17.33, 37.36], [1.65, 12.85, 37.35], [2.18, 0.6, 35.98], [6.38, 15.08, 35.92], [6.8, 17.49, 35.89], [5.68, 2.99, 35.9], [5.72, 0.57, 35.86], [3.26, 15.04, 35.81], [4.94, 17.66, 34.42], [3.78, 2.79, 34.44], [1.57, 17.3, 34.01], [1.23, 12.82, 34.02], [5.48, 0.54, 32.64], [3.51, 15.07, 32.59], [3.46, 17.49, 32.55], [2.34, 2.99, 32.56], [1.93, 0.57, 32.53], [6.63, 15.11, 32.47], [5.36, 17.69, 31.1], [4.2, 2.82, 31.09], [1.99, 17.33, 30.69], [1.65, 12.85, 30.67], [2.19, 0.63, 29.3], [6.48, 15.08, 29.36], [6.78, 17.49, 29.19], [5.73, 2.99, 29.21], [5.6, 0.61, 29.16], [3.18, 14.99, 29.21], [4.73, 17.34, 27.92], [4.05, 3.2, 27.56], [1.31, 17.46, 27.13], [1.29, 12.72, 27.49], [5.39, 0.77, 25.81], [3.02, 15.16, 25.76], [3.41, 17.51, 26.09], [2.32, 3.06, 25.76], [1.96, 0.46, 26.24], [6.44, 15.08, 26.31], [4.92, 17.5, 24.36], [1.28, 12.8, 24.13]], "largest_force_eV_per_A": 0.048}, "notes_on_the_results": {"warnings": ["Ca₃AsN's bare levels, and so the dipole, are those of its partly filled plane, and may be far from a real surface's. So may the line-up, where the crystals hardly bond.", "The joined cell has rearranged, moving an atom of Mg in MgGeP₂ by 1.8 Å, and another search could end elsewhere."]}, "run_times": ["structure search with the learned potential PET-MAD and D3 (248 atoms): 1,230 s on 16 vCPUs (AMD EPYC).", "r²SCAN+rVV10 potentials and edges of a bulk crystal in our DFT code, 2 runs (8 to 20 atoms): 5 to 7 s each on 16 vCPUs (AMD EPYC).", "HSE06 band edges of a bulk crystal in our DFT code (8 atoms): 10 s on 16 vCPUs (AMD EPYC).", "HSE06 band edges of a bulk crystal in our DFT code (20 atoms): 8 s on 60 vCPUs (AMD EPYC).", "r²SCAN+rVV10 relaxation of a slab in our DFT code, 2 runs (248 atoms): 1,763 to 1,841 s each on 60 vCPUs (AMD EPYC, Intel Xeon).", "r²SCAN+rVV10 single point of a slab in our DFT code, 2 runs (248 atoms): 406 to 622 s each on 60 vCPUs (AMD EPYC, Intel Xeon).", "r²SCAN+rVV10 relaxation of a slab in our DFT code, 3 runs (108 to 140 atoms): 204 to 503 s each on 16 vCPUs (AMD EPYC).", "r²SCAN+rVV10 single point of a slab in our DFT code, 3 runs (108 to 140 atoms): 72 to 258 s each on 16 vCPUs (AMD EPYC)."]}